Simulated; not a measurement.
{"series": "Wet etching by H₃O⁺ (hydrolysis), with no further water molecules: In(OH)₂(H₂O) bound to an element of group V", "what_changes": "the group that leaves", "about": "These values are gathered from the members' own records, and the series may have further members that aren't given here. A pair of members is compared in the methods that have both. The methods disagree on it if two put it in opposite orders, each by more than any stated margin, and it's otherwise too close to tell if one is within that margin. Signs are counted likewise. A percentage is null where the mean size is within the margin. Agreement between methods doesn't show that they're right.", "quantities": [{"quantity": "the free-energy barrier at 25 °C, in kJ/mol, as the largest rise from the separate reactants, their complex or an intermediate", "methods_and_checks": ["Each cluster is a free molecule, whose name gives the bond that breaks after a dash, or as atoms 1 and 2 of its SMILES, and one step's rate isn't a film's etch rate. The functionals' values are def2-TZVPD single points by PySCF 2.15.1, in SMD water unless another continuum is named, on B3LYP-D4's structures, which a learned potential proposed, and with B3LYP-D4's vibrations. Any CCSD(T) is Psi4 1.11's DLPNO, with MP2's correction to the basis limit and ωB97M-V's solvation. The separate reactants are the cluster alone, and the etchant with its waters, each at 1 mol/L but for water, which is pure. Every method's barrier is along the path whose top is the lowest found by ωB97M-V, though it may start from a minimum beside that path, and every method's highest free energy is on that same path, which needn't be the lowest by the other methods. These calculations missed their check against measurements. ωB97M-V's barriers are 13 kJ/mol (17%) off on average for molecules in water, and order 49 of 53 clearly different pairs rightly, but its differences are about as far off as the measured ones are large. Against films' etch rates it's 27 kJ/mol (30%) off for Si, Ge and their compounds, and 44 (54%) too low for metals' oxides. It orders only 24 of 35 clear pairs of films rightly, and wrongly makes nitride faster than silica in dilute HF, and Ge slower than Si in H₂O₂.", "A metal starts with at most four neighbours here, fewer than it has in many solids, and so may react far more easily than its film. Its levels include its uptake of water, which is taken to be fast, so they aren't like for like with a nonmetal's. It can take up only the case's own few waters, which it shares with any second metal, so it may still have too few.", "The continuum alone hydrates a small ion too weakly, so with few waters the separate reactants lie too high, by tens of kJ/mol where there are none, and the levels above them are too low. The barrier can still be much higher, with so little water to carry a proton or hydrate the group that leaves.", "Water's own path also runs in such a bath, so a barrier above water's doesn't mean that this etchant slows the step."], "members": [{"member": "In(OH)₂(H₂O)–PH₂", "note": "Hydrolysis.", "ωB97M-V": 117.0, "PBE0-D3(BJ)": 96.9, "r²SCAN-D4": 97.7, "LC-ωPBE-D3(BJ)": 98.0, "CCSD(T)": 117.5, "ωB97M-V in C-PCM": 121.2}, {"member": "In(OH)₂(H₂O)–AsH₂", "note": "Hydrolysis.", "ωB97M-V": 124.6, "PBE0-D3(BJ)": 107.0, "r²SCAN-D4": 108.9, "LC-ωPBE-D3(BJ)": 104.5, "CCSD(T)": 130.1, "ωB97M-V in C-PCM": 144.5}], "agreement": {"margin": 4.0, "all methods": {"on_each_member's_sign": {"agree": 2, "disagree": 0}, "on_each_pair's_order": {"agree": 1, "disagree": 0}}, "PBE0-D3(BJ) against ωB97M-V": {"on_each_member's_sign": {"agree": 2, "disagree": 0}, "on_each_pair's_order": {"agree": 1, "disagree": 0}, "mean_difference": -18.8, "mean_absolute_difference_as_percent_of_the_mean_size": 15.6, "mean_absolute_difference_in_changes_between_members_as_percent_of_their_mean_size": 32.9}, "r²SCAN-D4 against ωB97M-V": {"on_each_member's_sign": {"agree": 2, "disagree": 0}, "on_each_pair's_order": {"agree": 1, "disagree": 0}, "mean_difference": -17.5, "mean_absolute_difference_as_percent_of_the_mean_size": 14.5, "mean_absolute_difference_in_changes_between_members_as_percent_of_their_mean_size": 47.4}, "LC-ωPBE-D3(BJ) against ωB97M-V": {"on_each_member's_sign": {"agree": 2, "disagree": 0}, "on_each_pair's_order": {"agree": 1, "disagree": 0}, "mean_difference": -19.5, "mean_absolute_difference_as_percent_of_the_mean_size": 16.2, "mean_absolute_difference_in_changes_between_members_as_percent_of_their_mean_size": 14.5}, "CCSD(T) against ωB97M-V": {"on_each_member's_sign": {"agree": 2, "disagree": 0}, "on_each_pair's_order": {"agree": 1, "disagree": 0}, "mean_difference": 3.0, "mean_absolute_difference_as_percent_of_the_mean_size": 2.5, "mean_absolute_difference_in_changes_between_members_as_percent_of_their_mean_size": 65.8}, "ωB97M-V in C-PCM against ωB97M-V": {"on_each_member's_sign": {"agree": 2, "disagree": 0}, "on_each_pair's_order": {"agree": 1, "disagree": 0}, "mean_difference": 12.1, "mean_absolute_difference_as_percent_of_the_mean_size": 10.0, "mean_absolute_difference_in_changes_between_members_as_percent_of_their_mean_size": 206.6}}}, {"quantity": "the path's highest free energy above the separate reactants at 25 °C, in kJ/mol", "methods_and_checks": ["Each cluster is a free molecule, whose name gives the bond that breaks after a dash, or as atoms 1 and 2 of its SMILES, and one step's rate isn't a film's etch rate. The functionals' values are def2-TZVPD single points by PySCF 2.15.1, in SMD water unless another continuum is named, on B3LYP-D4's structures, which a learned potential proposed, and with B3LYP-D4's vibrations. Any CCSD(T) is Psi4 1.11's DLPNO, with MP2's correction to the basis limit and ωB97M-V's solvation. The separate reactants are the cluster alone, and the etchant with its waters, each at 1 mol/L but for water, which is pure. Every method's barrier is along the path whose top is the lowest found by ωB97M-V, though it may start from a minimum beside that path, and every method's highest free energy is on that same path, which needn't be the lowest by the other methods. These calculations missed their check against measurements. ωB97M-V's barriers are 13 kJ/mol (17%) off on average for molecules in water, and order 49 of 53 clearly different pairs rightly, but its differences are about as far off as the measured ones are large. Against films' etch rates it's 27 kJ/mol (30%) off for Si, Ge and their compounds, and 44 (54%) too low for metals' oxides. It orders only 24 of 35 clear pairs of films rightly, and wrongly makes nitride faster than silica in dilute HF, and Ge slower than Si in H₂O₂.", "A metal starts with at most four neighbours here, fewer than it has in many solids, and so may react far more easily than its film. Its levels include its uptake of water, which is taken to be fast, so they aren't like for like with a nonmetal's. It can take up only the case's own few waters, which it shares with any second metal, so it may still have too few.", "The continuum alone hydrates a small ion too weakly, so with few waters the separate reactants lie too high, by tens of kJ/mol where there are none, and the levels above them are too low. The barrier can still be much higher, with so little water to carry a proton or hydrate the group that leaves.", "Water's own path also runs in such a bath, so a barrier above water's doesn't mean that this etchant slows the step."], "members": [{"member": "In(OH)₂(H₂O)–PH₂", "ωB97M-V": 21.7, "PBE0-D3(BJ)": 2.3, "r²SCAN-D4": 1.8, "LC-ωPBE-D3(BJ)": 4.6, "CCSD(T)": 25.8, "ωB97M-V in C-PCM": 3.5}, {"member": "In(OH)₂(H₂O)–AsH₂", "ωB97M-V": 25.3, "PBE0-D3(BJ)": 8.2, "r²SCAN-D4": 9.3, "LC-ωPBE-D3(BJ)": 7.6, "CCSD(T)": 34.7, "ωB97M-V in C-PCM": 23.5}], "agreement": {"margin": 4.0, "all methods": {"on_each_member's_sign": {"agree": 1, "disagree": 0, "too_close_to_tell": 1}, "on_each_pair's_order": {"agree": 0, "disagree": 0, "too_close_to_tell": 1}}, "PBE0-D3(BJ) against ωB97M-V": {"on_each_member's_sign": {"agree": 1, "disagree": 0, "too_close_to_tell": 1}, "on_each_pair's_order": {"agree": 0, "disagree": 0, "too_close_to_tell": 1}, "mean_difference": -18.2, "mean_absolute_difference_as_percent_of_the_mean_size": 77.7, "mean_absolute_difference_in_changes_between_members_as_percent_of_their_mean_size": null}, "r²SCAN-D4 against ωB97M-V": {"on_each_member's_sign": {"agree": 1, "disagree": 0, "too_close_to_tell": 1}, "on_each_pair's_order": {"agree": 0, "disagree": 0, "too_close_to_tell": 1}, "mean_difference": -17.9, "mean_absolute_difference_as_percent_of_the_mean_size": 76.4, "mean_absolute_difference_in_changes_between_members_as_percent_of_their_mean_size": null}, "LC-ωPBE-D3(BJ) against ωB97M-V": {"on_each_member's_sign": {"agree": 2, "disagree": 0}, "on_each_pair's_order": {"agree": 0, "disagree": 0, "too_close_to_tell": 1}, "mean_difference": -17.4, "mean_absolute_difference_as_percent_of_the_mean_size": 74.0, "mean_absolute_difference_in_changes_between_members_as_percent_of_their_mean_size": null}, "CCSD(T) against ωB97M-V": {"on_each_member's_sign": {"agree": 2, "disagree": 0}, "on_each_pair's_order": {"agree": 0, "disagree": 0, "too_close_to_tell": 1}, "mean_difference": 6.75, "mean_absolute_difference_as_percent_of_the_mean_size": 28.7, "mean_absolute_difference_in_changes_between_members_as_percent_of_their_mean_size": null}, "ωB97M-V in C-PCM against ωB97M-V": {"on_each_member's_sign": {"agree": 1, "disagree": 0, "too_close_to_tell": 1}, "on_each_pair's_order": {"agree": 0, "disagree": 0, "too_close_to_tell": 1}, "mean_difference": -10.0, "mean_absolute_difference_as_percent_of_the_mean_size": 42.6, "mean_absolute_difference_in_changes_between_members_as_percent_of_their_mean_size": null}}}]}